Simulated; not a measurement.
{"series": "Thermal ALD from Ir(MeCp)(chd) and O2", "what_changes": "the film or its face", "about": "These values are gathered from the members' own records, and the series may have further members that aren't given here. A pair of members is compared in the methods that have both. The methods disagree on it if two put it in opposite orders, each by more than any stated margin, and it's otherwise too close to tell if one is within that margin. Signs are counted likewise. A percentage is null where the mean size is within the margin. Agreement between methods doesn't show that they're right.", "quantities": [{"quantity": "the lowest temperature at which the film grows, limited or not, in K", "methods_and_checks": ["Our own mean-field simulations of thermal ALD on one face of the film, every 25 °C from 50 to 650 °C, with rate constants from plane-wave DFT: rev-vdW-DF2's structures and vibrations, and each functional's single points. Doses are 10 Pa of the precursor for 2 s and 100 Pa of each co-reactant for 10 s. optB88-vdW is close kin to rev-vdW-DF2, and RPBE has no dispersion, which can give a molecule a false barrier to landing. The model has only the film's own surface and buries free carbon only where a quantity says so, so it can miss the decomposition that ends a real window. It assumes that by-products never return, so that an uphill cycle can run, that a dose of Si or B limits itself, and that just one layer of a compound film can react in a cycle, and mixes freely. It also assumes that H and a co-reactant's own species don't crowd the precursor's, though in DFT's layers they do. Many windows rest on that, so a note gives rev-vdW-DF2's value with shared crowding where it differs. Each cycle has its own list of steps, whose choice can change a carbon-bearing precursor's growth hundreds of times, and decide whether there is any. A full layer can jam, since a step's products need their whole size in it, which can give a false lack of growth. Growth can be very sensitive to those sizes: making one residue 7% smaller cut one cycle's a hundredfold, and giving fragments that differ only in H their own sizes, in place of one, moved some onsets by over 200 K, in several functionals alike. Growth counts as the film's where it's near its composition, the precursor doesn't go on depositing with its residues, and no one foreign solid stays favoured, with over one atom a nm² of its foreign elements on the face, through all the doses (in unlimited growth, the precursor's) of the last cycle, or of most of the last ones where they swing. One usually is after some dose, so a real film may be impure. Growth doesn't count as self-limited where a longer dose of the precursor, or of a co-reactant with Al or Zn, was found to raise the deposit steeply, to several layers. All four functionals put every checked deposition from a halide, a carbonyl or RuO4 too far uphill, by about half of its enthalpy's mean size, so a lack of growth, or etching, may be false even where they agree. This model missed our pass mark against published processes (70% of each outcome right, and temperatures within 50 K, better than guessing their median and 75% in order). So did an earlier version, whose cases guided its changes. It ran at its own doses, on flat faces, and is fitted to no case, but wasn't built blind to any. Growth counted, self-limited or not, at any temperature that the paper tried, unless one foreign solid stayed favoured. The figures are rev-vdW-DF2's. Its new cases are too few for a pass. Of 6 processes that grew the metal, it grew it in 3, but all of those are just old cases with one more dose. In 6 that grew an oxide or a nitride, it grew no metal, but nothing else either. For 7 precursors, its temperatures of decomposition were a mean 219 K from the published ones (42% of the absolute temperature; +162 K with its sign), or 120 K (23%; +40 K) if their carbon can become graphite, against 85 K for guessing their median. Many of the published ones are only upper bounds, and one is disputed. On the old cases, which are no test of the changes, it grew the metal in 19 of the 24 that did (RPBE in 4, and rev-vdW-DF2 in 2 if every adsorbate crowds every other), and wrongly in 3 of the 11 that didn't. It was off by 78 K (16%; +58 K) in 18 lowest reported temperatures of growth, against 47 K for guessing, and by 267 K (50%; +255 K) in 8 of decomposition, or 126 K (24%; +37 K) with graphite, against 86 K. Temperatures outside 50 to 650 °C count as those ends, and without graphite 9 of the 15 precursors didn't decompose below 650 °C. Most of the processes that grew the metal burn the ligands of Ru, Rh or Ir, and none confirms the model's growth from a chloride, or of a silicide or an aluminide. The model also missed our pass mark on published processes for Co, Cu, Ni, Pt, W and four nitrides, with no silicide or aluminide among them. They were listed beforehand, but the model was then changed after runs on closely related cycles, and a few weren't calculated. In rev-vdW-DF2 it grew the metal in 13 of 15 that did (7 if every adsorbate crowds every other, and 4 in RPBE), though two of those were only a Cu precursor's own decomposition. The count stayed at 13 until more of nitrogen's steps were added, which made it 14, but that came after these results had been seen, so the gain is no test. It grew the metal in just 2 of 12 more that had been set aside as poorer tests. It grew a conducting nitride in 2 of 10 that did, and only from 450 °C. Of 28 that gave an oxide, another nitride or nothing, it wrongly grew the conductor in 11 (4 with that crowding), and nothing in 14. With O₂ or O₃ as the only co-reactant, all 12 processes of Co, Cu, Ni and W really gave oxides, but it gave the metal in 7. It was off by a mean 122 K (23% of the absolute temperature; +89 K with its sign) in 11 lowest reported temperatures of growth, most of all on the nitrides, against 79 K for guessing their median. In 11 temperatures of decomposition, many only bounds and none on Cu or Ni, it was off by 264 K (51%; +264 K), or 135 K (26%; +84 K) with graphite, against 66 K. Those figures count as 650 °C the 2 that didn't grow below that, and the 7 that didn't decompose (1 with graphite)."], "members": [{"member": "Ir(100)", "note": "None up to 923 K in RPBE. With shared crowding, none. The cycles already deposit from 423 K in optB88-vdW (solid IrO2), and only the favouring of that solid keeps this from counting. How much of it would form wasn't calculated. At 300 °C rev-vdW-DF2 favours solid C after Ir(MeCp)(chd), by 0.81 eV an atom; and IrO2 after O2, by 0.42 eV an atom. The model keeps such atoms on top, for another dose to remove, so a real film may be less pure, or that solid. Its outcome depends on steps whose tops weren't found. As the precursor lands, a ligand already lets go of much of its hold on the metal, so its binding includes that, and its first barriers aren't those of the whole molecule. Whether a search finds such a form is partly chance, and can make similar precursors' binding differ by over 2 eV. The precursor's carbon has no sink in the model's main runs, so any that stays shuts the face, and limits the growth by assumption. A lack of deposition by the precursor alone, or a window's upper end, is therefore no sign that it's stable. In the other limit, if its carbon can also become graphite with no barrier, which may be too easy, the precursor alone first goes on depositing at 325 °C in rev-vdW-DF2. Only bare C atoms and chains become graphite, so any other fragments can jam the face, and delay that by over 100 K. IrO2 or IrO3 leaves as fast as its vapour pressure in the model allows at 325 to 650 °C in rev-vdW-DF2; 500 to 650 °C in r²SCAN+rVV10; 350 to 650 °C in optB88-vdW. That rate is an upper bound, and the pressure can be several powers of ten off, so any etching, onset or end of growth there is unsure. At 175 °C in rev-vdW-DF2 the cycles don't settle, but swing, and their mean is given. Such swings need the model's uniform layer, and may not be real. Up to 400 °C the film is etched as IrO3 in only some functionals (400 °C in rev-vdW-DF2; 50 to 400 °C in RPBE), so that may be their error. At 50 °C that gas's vapour pressure is about 1e-21 Pa in rev-vdW-DF2, 1e-30 Pa in r²SCAN+rVV10, 1e-22 Pa in optB88-vdW and 1e2 Pa in RPBE.", "rev-vdW-DF2": 448.0, "r²SCAN+rVV10": 448.0, "optB88-vdW": 448.0}, {"member": "Ir(111)", "note": "None up to 923 K in RPBE. With shared crowding, none. The cycles already deposit from 423 K in rev-vdW-DF2 (solid C), 373 K in r²SCAN+rVV10 (solid C) and 373 K in optB88-vdW (solid C), and only the favouring of that solid keeps this from counting. How much of it would form wasn't calculated. At 300 °C rev-vdW-DF2 favours solid C after Ir(MeCp)(chd), by 0.67 eV an atom; and IrO2 after O2, by 0.42 eV an atom. The model keeps such atoms on top, for another dose to remove, so a real film may be less pure, or that solid. The precursor's carbon has no sink in the model's main runs, so any that stays shuts the face, and limits the growth by assumption. A lack of deposition by the precursor alone, or a window's upper end, is therefore no sign that it's stable. In the other limit, if its carbon can also become graphite with no barrier, which may be too easy, the precursor alone first goes on depositing at 425 °C in rev-vdW-DF2. Only bare C atoms and chains become graphite, so any other fragments can jam the face, and delay that by over 100 K. IrO2 or IrO3 leaves as fast as its vapour pressure in the model allows at 325 to 650 °C in rev-vdW-DF2; 500 to 650 °C in r²SCAN+rVV10; 325 to 650 °C in optB88-vdW. That rate is an upper bound, and the pressure can be several powers of ten off, so any etching, onset or end of growth there is unsure. Up to 400 °C the film is etched as IrO3 in only some functionals (400 °C in rev-vdW-DF2; 50 to 400 °C in RPBE), so that may be their error. At 50 °C that gas's vapour pressure is about 1e-21 Pa in rev-vdW-DF2, 1e-30 Pa in r²SCAN+rVV10, 1e-22 Pa in optB88-vdW and 1e2 Pa in RPBE.", "rev-vdW-DF2": 498.0, "r²SCAN+rVV10": 523.0, "optB88-vdW": 498.0}, {"member": "Ir(211)", "note": "None up to 923 K in optB88-vdW and RPBE. With shared crowding, none. The cycles already deposit from 348 K in rev-vdW-DF2 (solid C), 348 K in r²SCAN+rVV10 (solid C) and 323 K in optB88-vdW (solid C), and only the favouring of that solid keeps this from counting. How much of it would form wasn't calculated. At 350 °C rev-vdW-DF2 favours solid C after Ir(MeCp)(chd), by 0.75 eV an atom; and IrO2 after O2, by 0.38 eV an atom. The model keeps such atoms on top, for another dose to remove, so a real film may be less pure, or that solid. At 50 °C in optB88-vdW the deposit rises in step with the precursor's dose, though the precursor alone deposits almost nothing. That run has only the shared steps, and may crowd the precursor's own O, N or Si differently, so either result may be false. In the model all sites are alike, and each fragment and top has the best place that was found, so on this face every site can act as the step's edge, and the terraces have no paths of their own. As the precursor lands, a ligand already lets go of much of its hold on the metal, so its binding includes that, and its first barriers aren't those of the whole molecule. Whether a search finds such a form is partly chance, and can make similar precursors' binding differ by over 2 eV. The precursor's carbon has no sink in the model's main runs, so any that stays shuts the face, and limits the growth by assumption. A lack of deposition by the precursor alone, or a window's upper end, is therefore no sign that it's stable. In the other limit, if its carbon can also become graphite with no barrier, which may be too easy, the precursor alone first goes on depositing at 75 °C in rev-vdW-DF2. Only bare C atoms and chains become graphite, so any other fragments can jam the face, and delay that by over 100 K. IrO2 or IrO3 leaves as fast as its vapour pressure in the model allows at 325 to 650 °C in rev-vdW-DF2; 500 to 650 °C in r²SCAN+rVV10; 325 to 650 °C in optB88-vdW. That rate is an upper bound, and the pressure can be several powers of ten off, so any etching, onset or end of growth there is unsure. Growth counts as self-limited at 125 to 150 and 325 °C in rev-vdW-DF2; 525 to 600 °C in r²SCAN+rVV10; 150 to 175 °C in optB88-vdW, though it's unlimited at a lower temperature. Only thresholds tell the two apart, so it may still rise in step with the dose. At 275 °C in optB88-vdW the cycles don't settle, but swing, and their mean is given. Such swings need the model's uniform layer, and may not be real. Up to 400 °C the film is etched as IrO3 in only some functionals (100 to 400 °C in RPBE), so that may be their error. At 100 °C that gas's vapour pressure is about 1e-16 Pa in rev-vdW-DF2, 1e-25 Pa in r²SCAN+rVV10, 1e-17 Pa in optB88-vdW and 1e3 Pa in RPBE. In rev-vdW-DF2 at 125 to 475 °C the cycles leave over 1.5 units of adsorbed oxide on each nm². It's crowded by its footprint, a rough rule on which the growth can depend strongly."}]}, {"quantity": "the lowest temperature at which the precursor by itself goes on depositing its metal, or a carbide, nitride, oxide or phosphide of it, in K", "methods_and_checks": ["Our own mean-field simulations of thermal ALD on one face of the film, every 25 °C from 50 to 650 °C, with rate constants from plane-wave DFT: rev-vdW-DF2's structures and vibrations, and each functional's single points. Doses are 10 Pa of the precursor for 2 s and 100 Pa of each co-reactant for 10 s. optB88-vdW is close kin to rev-vdW-DF2, and RPBE has no dispersion, which can give a molecule a false barrier to landing. The model has only the film's own surface and buries free carbon only where a quantity says so, so it can miss the decomposition that ends a real window. It assumes that by-products never return, so that an uphill cycle can run, that a dose of Si or B limits itself, and that just one layer of a compound film can react in a cycle, and mixes freely. It also assumes that H and a co-reactant's own species don't crowd the precursor's, though in DFT's layers they do. Many windows rest on that, so a note gives rev-vdW-DF2's value with shared crowding where it differs. Each cycle has its own list of steps, whose choice can change a carbon-bearing precursor's growth hundreds of times, and decide whether there is any. A full layer can jam, since a step's products need their whole size in it, which can give a false lack of growth. Growth can be very sensitive to those sizes: making one residue 7% smaller cut one cycle's a hundredfold, and giving fragments that differ only in H their own sizes, in place of one, moved some onsets by over 200 K, in several functionals alike. Growth counts as the film's where it's near its composition, the precursor doesn't go on depositing with its residues, and no one foreign solid stays favoured, with over one atom a nm² of its foreign elements on the face, through all the doses (in unlimited growth, the precursor's) of the last cycle, or of most of the last ones where they swing. One usually is after some dose, so a real film may be impure. Growth doesn't count as self-limited where a longer dose of the precursor, or of a co-reactant with Al or Zn, was found to raise the deposit steeply, to several layers. All four functionals put every checked deposition from a halide, a carbonyl or RuO4 too far uphill, by about half of its enthalpy's mean size, so a lack of growth, or etching, may be false even where they agree. This model missed our pass mark against published processes (70% of each outcome right, and temperatures within 50 K, better than guessing their median and 75% in order). So did an earlier version, whose cases guided its changes. It ran at its own doses, on flat faces, and is fitted to no case, but wasn't built blind to any. Growth counted, self-limited or not, at any temperature that the paper tried, unless one foreign solid stayed favoured. The figures are rev-vdW-DF2's. Its new cases are too few for a pass. Of 6 processes that grew the metal, it grew it in 3, but all of those are just old cases with one more dose. In 6 that grew an oxide or a nitride, it grew no metal, but nothing else either. For 7 precursors, its temperatures of decomposition were a mean 219 K from the published ones (42% of the absolute temperature; +162 K with its sign), or 120 K (23%; +40 K) if their carbon can become graphite, against 85 K for guessing their median. Many of the published ones are only upper bounds, and one is disputed. On the old cases, which are no test of the changes, it grew the metal in 19 of the 24 that did (RPBE in 4, and rev-vdW-DF2 in 2 if every adsorbate crowds every other), and wrongly in 3 of the 11 that didn't. It was off by 78 K (16%; +58 K) in 18 lowest reported temperatures of growth, against 47 K for guessing, and by 267 K (50%; +255 K) in 8 of decomposition, or 126 K (24%; +37 K) with graphite, against 86 K. Temperatures outside 50 to 650 °C count as those ends, and without graphite 9 of the 15 precursors didn't decompose below 650 °C. Most of the processes that grew the metal burn the ligands of Ru, Rh or Ir, and none confirms the model's growth from a chloride, or of a silicide or an aluminide. The model also missed our pass mark on published processes for Co, Cu, Ni, Pt, W and four nitrides, with no silicide or aluminide among them. They were listed beforehand, but the model was then changed after runs on closely related cycles, and a few weren't calculated. In rev-vdW-DF2 it grew the metal in 13 of 15 that did (7 if every adsorbate crowds every other, and 4 in RPBE), though two of those were only a Cu precursor's own decomposition. The count stayed at 13 until more of nitrogen's steps were added, which made it 14, but that came after these results had been seen, so the gain is no test. It grew the metal in just 2 of 12 more that had been set aside as poorer tests. It grew a conducting nitride in 2 of 10 that did, and only from 450 °C. Of 28 that gave an oxide, another nitride or nothing, it wrongly grew the conductor in 11 (4 with that crowding), and nothing in 14. With O₂ or O₃ as the only co-reactant, all 12 processes of Co, Cu, Ni and W really gave oxides, but it gave the metal in 7. It was off by a mean 122 K (23% of the absolute temperature; +89 K with its sign) in 11 lowest reported temperatures of growth, most of all on the nitrides, against 79 K for guessing their median. In 11 temperatures of decomposition, many only bounds and none on Cu or Ni, it was off by 264 K (51%; +264 K), or 135 K (26%; +84 K) with graphite, against 66 K. Those figures count as 650 °C the 2 that didn't grow below that, and the 7 that didn't decompose (1 with graphite)."], "members": [{"member": "Ir(100)", "note": "No temperature can be given in rev-vdW-DF2, r²SCAN+rVV10 and RPBE. With shared crowding, 898 K. Its outcome depends on steps whose tops weren't found. As the precursor lands, a ligand already lets go of much of its hold on the metal, so its binding includes that, and its first barriers aren't those of the whole molecule. Whether a search finds such a form is partly chance, and can make similar precursors' binding differ by over 2 eV. The precursor's carbon has no sink in the model's main runs, so any that stays shuts the face, and limits the growth by assumption. A lack of deposition by the precursor alone, or a window's upper end, is therefore no sign that it's stable. In the other limit, if its carbon can also become graphite with no barrier, which may be too easy, the precursor alone first goes on depositing at 325 °C in rev-vdW-DF2. Only bare C atoms and chains become graphite, so any other fragments can jam the face, and delay that by over 100 K.", "optB88-vdW": 798.0}, {"member": "Ir(111)", "note": "No temperature can be given in rev-vdW-DF2, r²SCAN+rVV10, optB88-vdW and RPBE. The precursor's carbon has no sink in the model's main runs, so any that stays shuts the face, and limits the growth by assumption. A lack of deposition by the precursor alone, or a window's upper end, is therefore no sign that it's stable. In the other limit, if its carbon can also become graphite with no barrier, which may be too easy, the precursor alone first goes on depositing at 425 °C in rev-vdW-DF2. Only bare C atoms and chains become graphite, so any other fragments can jam the face, and delay that by over 100 K."}, {"member": "Ir(211)", "note": "No temperature can be given in RPBE. At 50 °C in optB88-vdW the deposit rises in step with the precursor's dose, though the precursor alone deposits almost nothing. That run has only the shared steps, and may crowd the precursor's own O, N or Si differently, so either result may be false. In the model all sites are alike, and each fragment and top has the best place that was found, so on this face every site can act as the step's edge, and the terraces have no paths of their own. As the precursor lands, a ligand already lets go of much of its hold on the metal, so its binding includes that, and its first barriers aren't those of the whole molecule. Whether a search finds such a form is partly chance, and can make similar precursors' binding differ by over 2 eV. The precursor's carbon has no sink in the model's main runs, so any that stays shuts the face, and limits the growth by assumption. A lack of deposition by the precursor alone, or a window's upper end, is therefore no sign that it's stable. In the other limit, if its carbon can also become graphite with no barrier, which may be too easy, the precursor alone first goes on depositing at 75 °C in rev-vdW-DF2. Only bare C atoms and chains become graphite, so any other fragments can jam the face, and delay that by over 100 K.", "rev-vdW-DF2": 348.0, "r²SCAN+rVV10": 373.0, "optB88-vdW": 348.0}]}, {"quantity": "the lowest temperature at which one dose of the precursor by itself leaves a C atom a nm² in broken ligands, in K", "methods_and_checks": ["Our own mean-field simulations of thermal ALD on one face of the film, every 25 °C from 50 to 650 °C, with rate constants from plane-wave DFT: rev-vdW-DF2's structures and vibrations, and each functional's single points. Doses are 10 Pa of the precursor for 2 s and 100 Pa of each co-reactant for 10 s. optB88-vdW is close kin to rev-vdW-DF2, and RPBE has no dispersion, which can give a molecule a false barrier to landing. The model has only the film's own surface and buries free carbon only where a quantity says so, so it can miss the decomposition that ends a real window. It assumes that by-products never return, so that an uphill cycle can run, that a dose of Si or B limits itself, and that just one layer of a compound film can react in a cycle, and mixes freely. It also assumes that H and a co-reactant's own species don't crowd the precursor's, though in DFT's layers they do. Many windows rest on that, so a note gives rev-vdW-DF2's value with shared crowding where it differs. Each cycle has its own list of steps, whose choice can change a carbon-bearing precursor's growth hundreds of times, and decide whether there is any. A full layer can jam, since a step's products need their whole size in it, which can give a false lack of growth. Growth can be very sensitive to those sizes: making one residue 7% smaller cut one cycle's a hundredfold, and giving fragments that differ only in H their own sizes, in place of one, moved some onsets by over 200 K, in several functionals alike. Growth counts as the film's where it's near its composition, the precursor doesn't go on depositing with its residues, and no one foreign solid stays favoured, with over one atom a nm² of its foreign elements on the face, through all the doses (in unlimited growth, the precursor's) of the last cycle, or of most of the last ones where they swing. One usually is after some dose, so a real film may be impure. Growth doesn't count as self-limited where a longer dose of the precursor, or of a co-reactant with Al or Zn, was found to raise the deposit steeply, to several layers. All four functionals put every checked deposition from a halide, a carbonyl or RuO4 too far uphill, by about half of its enthalpy's mean size, so a lack of growth, or etching, may be false even where they agree. This model missed our pass mark against published processes (70% of each outcome right, and temperatures within 50 K, better than guessing their median and 75% in order). So did an earlier version, whose cases guided its changes. It ran at its own doses, on flat faces, and is fitted to no case, but wasn't built blind to any. Growth counted, self-limited or not, at any temperature that the paper tried, unless one foreign solid stayed favoured. The figures are rev-vdW-DF2's. Its new cases are too few for a pass. Of 6 processes that grew the metal, it grew it in 3, but all of those are just old cases with one more dose. In 6 that grew an oxide or a nitride, it grew no metal, but nothing else either. For 7 precursors, its temperatures of decomposition were a mean 219 K from the published ones (42% of the absolute temperature; +162 K with its sign), or 120 K (23%; +40 K) if their carbon can become graphite, against 85 K for guessing their median. Many of the published ones are only upper bounds, and one is disputed. On the old cases, which are no test of the changes, it grew the metal in 19 of the 24 that did (RPBE in 4, and rev-vdW-DF2 in 2 if every adsorbate crowds every other), and wrongly in 3 of the 11 that didn't. It was off by 78 K (16%; +58 K) in 18 lowest reported temperatures of growth, against 47 K for guessing, and by 267 K (50%; +255 K) in 8 of decomposition, or 126 K (24%; +37 K) with graphite, against 86 K. Temperatures outside 50 to 650 °C count as those ends, and without graphite 9 of the 15 precursors didn't decompose below 650 °C. Most of the processes that grew the metal burn the ligands of Ru, Rh or Ir, and none confirms the model's growth from a chloride, or of a silicide or an aluminide. The model also missed our pass mark on published processes for Co, Cu, Ni, Pt, W and four nitrides, with no silicide or aluminide among them. They were listed beforehand, but the model was then changed after runs on closely related cycles, and a few weren't calculated. In rev-vdW-DF2 it grew the metal in 13 of 15 that did (7 if every adsorbate crowds every other, and 4 in RPBE), though two of those were only a Cu precursor's own decomposition. The count stayed at 13 until more of nitrogen's steps were added, which made it 14, but that came after these results had been seen, so the gain is no test. It grew the metal in just 2 of 12 more that had been set aside as poorer tests. It grew a conducting nitride in 2 of 10 that did, and only from 450 °C. Of 28 that gave an oxide, another nitride or nothing, it wrongly grew the conductor in 11 (4 with that crowding), and nothing in 14. With O₂ or O₃ as the only co-reactant, all 12 processes of Co, Cu, Ni and W really gave oxides, but it gave the metal in 7. It was off by a mean 122 K (23% of the absolute temperature; +89 K with its sign) in 11 lowest reported temperatures of growth, most of all on the nitrides, against 79 K for guessing their median. In 11 temperatures of decomposition, many only bounds and none on Cu or Ni, it was off by 264 K (51%; +264 K), or 135 K (26%; +84 K) with graphite, against 66 K. Those figures count as 650 °C the 2 that didn't grow below that, and the 7 that didn't decompose (1 with graphite)."], "members": [{"member": "Ir(100)", "note": "Perhaps lower in rev-vdW-DF2, r²SCAN+rVV10, optB88-vdW and RPBE. Its outcome depends on steps whose tops weren't found. As the precursor lands, a ligand already lets go of much of its hold on the metal, so its binding includes that, and its first barriers aren't those of the whole molecule. Whether a search finds such a form is partly chance, and can make similar precursors' binding differ by over 2 eV. The precursor's carbon has no sink in the model's main runs, so any that stays shuts the face, and limits the growth by assumption. A lack of deposition by the precursor alone, or a window's upper end, is therefore no sign that it's stable. In the other limit, if its carbon can also become graphite with no barrier, which may be too easy, the precursor alone first goes on depositing at 325 °C in rev-vdW-DF2. Only bare C atoms and chains become graphite, so any other fragments can jam the face, and delay that by over 100 K.", "rev-vdW-DF2": 323.0, "r²SCAN+rVV10": 323.0, "optB88-vdW": 323.0, "RPBE": 323.0}, {"member": "Ir(111)", "note": "None up to 923 K in RPBE. Perhaps lower in rev-vdW-DF2, r²SCAN+rVV10 and optB88-vdW. The precursor's carbon has no sink in the model's main runs, so any that stays shuts the face, and limits the growth by assumption. A lack of deposition by the precursor alone, or a window's upper end, is therefore no sign that it's stable. In the other limit, if its carbon can also become graphite with no barrier, which may be too easy, the precursor alone first goes on depositing at 425 °C in rev-vdW-DF2. Only bare C atoms and chains become graphite, so any other fragments can jam the face, and delay that by over 100 K.", "rev-vdW-DF2": 323.0, "r²SCAN+rVV10": 323.0, "optB88-vdW": 323.0}, {"member": "Ir(211)", "note": "Perhaps lower in rev-vdW-DF2, r²SCAN+rVV10, optB88-vdW and RPBE. At 50 °C in optB88-vdW the deposit rises in step with the precursor's dose, though the precursor alone deposits almost nothing. That run has only the shared steps, and may crowd the precursor's own O, N or Si differently, so either result may be false. In the model all sites are alike, and each fragment and top has the best place that was found, so on this face every site can act as the step's edge, and the terraces have no paths of their own. As the precursor lands, a ligand already lets go of much of its hold on the metal, so its binding includes that, and its first barriers aren't those of the whole molecule. Whether a search finds such a form is partly chance, and can make similar precursors' binding differ by over 2 eV. The precursor's carbon has no sink in the model's main runs, so any that stays shuts the face, and limits the growth by assumption. A lack of deposition by the precursor alone, or a window's upper end, is therefore no sign that it's stable. In the other limit, if its carbon can also become graphite with no barrier, which may be too easy, the precursor alone first goes on depositing at 75 °C in rev-vdW-DF2. Only bare C atoms and chains become graphite, so any other fragments can jam the face, and delay that by over 100 K.", "rev-vdW-DF2": 323.0, "r²SCAN+rVV10": 323.0, "optB88-vdW": 323.0, "RPBE": 323.0}], "agreement": {"all methods but RPBE": {"on_each_member's_sign": {"agree": 3, "disagree": 0}, "on_each_pair's_order": {"agree": 0, "disagree": 0, "too_close_to_tell": 3}}, "all methods": {"on_each_member's_sign": {"agree": 3, "disagree": 0}, "on_each_pair's_order": {"agree": 0, "disagree": 0, "too_close_to_tell": 3}}, "r²SCAN+rVV10 against rev-vdW-DF2": {"on_each_member's_sign": {"agree": 3, "disagree": 0}, "on_each_pair's_order": {"agree": 0, "disagree": 0, "too_close_to_tell": 3}, "mean_difference": 0.0, "mean_absolute_difference_as_percent_of_the_mean_size": 0.0, "mean_absolute_difference_in_changes_between_members_as_percent_of_their_mean_size": null}, "optB88-vdW against rev-vdW-DF2": {"on_each_member's_sign": {"agree": 3, "disagree": 0}, "on_each_pair's_order": {"agree": 0, "disagree": 0, "too_close_to_tell": 3}, "mean_difference": 0.0, "mean_absolute_difference_as_percent_of_the_mean_size": 0.0, "mean_absolute_difference_in_changes_between_members_as_percent_of_their_mean_size": null}, "RPBE against rev-vdW-DF2": {"on_each_member's_sign": {"agree": 2, "disagree": 0}, "on_each_pair's_order": {"agree": 0, "disagree": 0, "too_close_to_tell": 1}, "mean_difference": 0.0, "mean_absolute_difference_as_percent_of_the_mean_size": 0.0, "mean_absolute_difference_in_changes_between_members_as_percent_of_their_mean_size": null}}}, {"quantity": "the lowest temperature at which the precursor by itself goes on depositing if its carbon can also become graphite with no barrier, in K", "methods_and_checks": ["Our own mean-field simulations of thermal ALD on one face of the film, every 25 °C from 50 to 650 °C, with rate constants from plane-wave DFT: rev-vdW-DF2's structures and vibrations, and each functional's single points. Doses are 10 Pa of the precursor for 2 s and 100 Pa of each co-reactant for 10 s. optB88-vdW is close kin to rev-vdW-DF2, and RPBE has no dispersion, which can give a molecule a false barrier to landing. The model has only the film's own surface and buries free carbon only where a quantity says so, so it can miss the decomposition that ends a real window. It assumes that by-products never return, so that an uphill cycle can run, that a dose of Si or B limits itself, and that just one layer of a compound film can react in a cycle, and mixes freely. It also assumes that H and a co-reactant's own species don't crowd the precursor's, though in DFT's layers they do. Many windows rest on that, so a note gives rev-vdW-DF2's value with shared crowding where it differs. Each cycle has its own list of steps, whose choice can change a carbon-bearing precursor's growth hundreds of times, and decide whether there is any. A full layer can jam, since a step's products need their whole size in it, which can give a false lack of growth. Growth can be very sensitive to those sizes: making one residue 7% smaller cut one cycle's a hundredfold, and giving fragments that differ only in H their own sizes, in place of one, moved some onsets by over 200 K, in several functionals alike. Growth counts as the film's where it's near its composition, the precursor doesn't go on depositing with its residues, and no one foreign solid stays favoured, with over one atom a nm² of its foreign elements on the face, through all the doses (in unlimited growth, the precursor's) of the last cycle, or of most of the last ones where they swing. One usually is after some dose, so a real film may be impure. Growth doesn't count as self-limited where a longer dose of the precursor, or of a co-reactant with Al or Zn, was found to raise the deposit steeply, to several layers. All four functionals put every checked deposition from a halide, a carbonyl or RuO4 too far uphill, by about half of its enthalpy's mean size, so a lack of growth, or etching, may be false even where they agree. This model missed our pass mark against published processes (70% of each outcome right, and temperatures within 50 K, better than guessing their median and 75% in order). So did an earlier version, whose cases guided its changes. It ran at its own doses, on flat faces, and is fitted to no case, but wasn't built blind to any. Growth counted, self-limited or not, at any temperature that the paper tried, unless one foreign solid stayed favoured. The figures are rev-vdW-DF2's. Its new cases are too few for a pass. Of 6 processes that grew the metal, it grew it in 3, but all of those are just old cases with one more dose. In 6 that grew an oxide or a nitride, it grew no metal, but nothing else either. For 7 precursors, its temperatures of decomposition were a mean 219 K from the published ones (42% of the absolute temperature; +162 K with its sign), or 120 K (23%; +40 K) if their carbon can become graphite, against 85 K for guessing their median. Many of the published ones are only upper bounds, and one is disputed. On the old cases, which are no test of the changes, it grew the metal in 19 of the 24 that did (RPBE in 4, and rev-vdW-DF2 in 2 if every adsorbate crowds every other), and wrongly in 3 of the 11 that didn't. It was off by 78 K (16%; +58 K) in 18 lowest reported temperatures of growth, against 47 K for guessing, and by 267 K (50%; +255 K) in 8 of decomposition, or 126 K (24%; +37 K) with graphite, against 86 K. Temperatures outside 50 to 650 °C count as those ends, and without graphite 9 of the 15 precursors didn't decompose below 650 °C. Most of the processes that grew the metal burn the ligands of Ru, Rh or Ir, and none confirms the model's growth from a chloride, or of a silicide or an aluminide. The model also missed our pass mark on published processes for Co, Cu, Ni, Pt, W and four nitrides, with no silicide or aluminide among them. They were listed beforehand, but the model was then changed after runs on closely related cycles, and a few weren't calculated. In rev-vdW-DF2 it grew the metal in 13 of 15 that did (7 if every adsorbate crowds every other, and 4 in RPBE), though two of those were only a Cu precursor's own decomposition. The count stayed at 13 until more of nitrogen's steps were added, which made it 14, but that came after these results had been seen, so the gain is no test. It grew the metal in just 2 of 12 more that had been set aside as poorer tests. It grew a conducting nitride in 2 of 10 that did, and only from 450 °C. Of 28 that gave an oxide, another nitride or nothing, it wrongly grew the conductor in 11 (4 with that crowding), and nothing in 14. With O₂ or O₃ as the only co-reactant, all 12 processes of Co, Cu, Ni and W really gave oxides, but it gave the metal in 7. It was off by a mean 122 K (23% of the absolute temperature; +89 K with its sign) in 11 lowest reported temperatures of growth, most of all on the nitrides, against 79 K for guessing their median. In 11 temperatures of decomposition, many only bounds and none on Cu or Ni, it was off by 264 K (51%; +264 K), or 135 K (26%; +84 K) with graphite, against 66 K. Those figures count as 650 °C the 2 that didn't grow below that, and the 7 that didn't decompose (1 with graphite)."], "members": [{"member": "Ir(100)", "note": "With shared crowding, 573 K. Its outcome depends on steps whose tops weren't found. As the precursor lands, a ligand already lets go of much of its hold on the metal, so its binding includes that, and its first barriers aren't those of the whole molecule. Whether a search finds such a form is partly chance, and can make similar precursors' binding differ by over 2 eV. The precursor's carbon has no sink in the model's main runs, so any that stays shuts the face, and limits the growth by assumption. A lack of deposition by the precursor alone, or a window's upper end, is therefore no sign that it's stable. In the other limit, if its carbon can also become graphite with no barrier, which may be too easy, the precursor alone first goes on depositing at 325 °C in rev-vdW-DF2. Only bare C atoms and chains become graphite, so any other fragments can jam the face, and delay that by over 100 K.", "optB88-vdW": 573.0, "RPBE": 548.0}, {"member": "Ir(111)", "note": "No temperature can be given in RPBE. The precursor's carbon has no sink in the model's main runs, so any that stays shuts the face, and limits the growth by assumption. A lack of deposition by the precursor alone, or a window's upper end, is therefore no sign that it's stable. In the other limit, if its carbon can also become graphite with no barrier, which may be too easy, the precursor alone first goes on depositing at 425 °C in rev-vdW-DF2. Only bare C atoms and chains become graphite, so any other fragments can jam the face, and delay that by over 100 K.", "rev-vdW-DF2": 698.0, "r²SCAN+rVV10": 748.0}, {"member": "Ir(211)", "note": "At 50 °C in optB88-vdW the deposit rises in step with the precursor's dose, though the precursor alone deposits almost nothing. That run has only the shared steps, and may crowd the precursor's own O, N or Si differently, so either result may be false. In the model all sites are alike, and each fragment and top has the best place that was found, so on this face every site can act as the step's edge, and the terraces have no paths of their own. As the precursor lands, a ligand already lets go of much of its hold on the metal, so its binding includes that, and its first barriers aren't those of the whole molecule. Whether a search finds such a form is partly chance, and can make similar precursors' binding differ by over 2 eV. The precursor's carbon has no sink in the model's main runs, so any that stays shuts the face, and limits the growth by assumption. A lack of deposition by the precursor alone, or a window's upper end, is therefore no sign that it's stable. In the other limit, if its carbon can also become graphite with no barrier, which may be too easy, the precursor alone first goes on depositing at 75 °C in rev-vdW-DF2. Only bare C atoms and chains become graphite, so any other fragments can jam the face, and delay that by over 100 K.", "rev-vdW-DF2": 348.0, "r²SCAN+rVV10": 373.0, "optB88-vdW": 348.0, "RPBE": 498.0}]}, {"quantity": "the width of the film's window of self-limited growth up to 400 °C, in K (25 for each temperature in it)", "methods_and_checks": ["Our own mean-field simulations of thermal ALD on one face of the film, every 25 °C from 50 to 650 °C, with rate constants from plane-wave DFT: rev-vdW-DF2's structures and vibrations, and each functional's single points. Doses are 10 Pa of the precursor for 2 s and 100 Pa of each co-reactant for 10 s. optB88-vdW is close kin to rev-vdW-DF2, and RPBE has no dispersion, which can give a molecule a false barrier to landing. The model has only the film's own surface and buries free carbon only where a quantity says so, so it can miss the decomposition that ends a real window. It assumes that by-products never return, so that an uphill cycle can run, that a dose of Si or B limits itself, and that just one layer of a compound film can react in a cycle, and mixes freely. It also assumes that H and a co-reactant's own species don't crowd the precursor's, though in DFT's layers they do. Many windows rest on that, so a note gives rev-vdW-DF2's value with shared crowding where it differs. Each cycle has its own list of steps, whose choice can change a carbon-bearing precursor's growth hundreds of times, and decide whether there is any. A full layer can jam, since a step's products need their whole size in it, which can give a false lack of growth. Growth can be very sensitive to those sizes: making one residue 7% smaller cut one cycle's a hundredfold, and giving fragments that differ only in H their own sizes, in place of one, moved some onsets by over 200 K, in several functionals alike. Growth counts as the film's where it's near its composition, the precursor doesn't go on depositing with its residues, and no one foreign solid stays favoured, with over one atom a nm² of its foreign elements on the face, through all the doses (in unlimited growth, the precursor's) of the last cycle, or of most of the last ones where they swing. One usually is after some dose, so a real film may be impure. Growth doesn't count as self-limited where a longer dose of the precursor, or of a co-reactant with Al or Zn, was found to raise the deposit steeply, to several layers. All four functionals put every checked deposition from a halide, a carbonyl or RuO4 too far uphill, by about half of its enthalpy's mean size, so a lack of growth, or etching, may be false even where they agree. This model missed our pass mark against published processes (70% of each outcome right, and temperatures within 50 K, better than guessing their median and 75% in order). So did an earlier version, whose cases guided its changes. It ran at its own doses, on flat faces, and is fitted to no case, but wasn't built blind to any. Growth counted, self-limited or not, at any temperature that the paper tried, unless one foreign solid stayed favoured. The figures are rev-vdW-DF2's. Its new cases are too few for a pass. Of 6 processes that grew the metal, it grew it in 3, but all of those are just old cases with one more dose. In 6 that grew an oxide or a nitride, it grew no metal, but nothing else either. For 7 precursors, its temperatures of decomposition were a mean 219 K from the published ones (42% of the absolute temperature; +162 K with its sign), or 120 K (23%; +40 K) if their carbon can become graphite, against 85 K for guessing their median. Many of the published ones are only upper bounds, and one is disputed. On the old cases, which are no test of the changes, it grew the metal in 19 of the 24 that did (RPBE in 4, and rev-vdW-DF2 in 2 if every adsorbate crowds every other), and wrongly in 3 of the 11 that didn't. It was off by 78 K (16%; +58 K) in 18 lowest reported temperatures of growth, against 47 K for guessing, and by 267 K (50%; +255 K) in 8 of decomposition, or 126 K (24%; +37 K) with graphite, against 86 K. Temperatures outside 50 to 650 °C count as those ends, and without graphite 9 of the 15 precursors didn't decompose below 650 °C. Most of the processes that grew the metal burn the ligands of Ru, Rh or Ir, and none confirms the model's growth from a chloride, or of a silicide or an aluminide. The model also missed our pass mark on published processes for Co, Cu, Ni, Pt, W and four nitrides, with no silicide or aluminide among them. They were listed beforehand, but the model was then changed after runs on closely related cycles, and a few weren't calculated. In rev-vdW-DF2 it grew the metal in 13 of 15 that did (7 if every adsorbate crowds every other, and 4 in RPBE), though two of those were only a Cu precursor's own decomposition. The count stayed at 13 until more of nitrogen's steps were added, which made it 14, but that came after these results had been seen, so the gain is no test. It grew the metal in just 2 of 12 more that had been set aside as poorer tests. It grew a conducting nitride in 2 of 10 that did, and only from 450 °C. Of 28 that gave an oxide, another nitride or nothing, it wrongly grew the conductor in 11 (4 with that crowding), and nothing in 14. With O₂ or O₃ as the only co-reactant, all 12 processes of Co, Cu, Ni and W really gave oxides, but it gave the metal in 7. It was off by a mean 122 K (23% of the absolute temperature; +89 K with its sign) in 11 lowest reported temperatures of growth, most of all on the nitrides, against 79 K for guessing their median. In 11 temperatures of decomposition, many only bounds and none on Cu or Ni, it was off by 264 K (51%; +264 K), or 135 K (26%; +84 K) with graphite, against 66 K. Those figures count as 650 °C the 2 that didn't grow below that, and the 7 that didn't decompose (1 with graphite)."], "members": [{"member": "Ir(100)", "note": "With shared crowding, 0 K. The precursor's own deposition leaves 125 K of rev-vdW-DF2's window if its carbon can also become graphite with no barrier. At 300 °C rev-vdW-DF2 favours solid C after Ir(MeCp)(chd), by 0.81 eV an atom; and IrO2 after O2, by 0.42 eV an atom. The model keeps such atoms on top, for another dose to remove, so a real film may be less pure, or that solid. Its outcome depends on steps whose tops weren't found. As the precursor lands, a ligand already lets go of much of its hold on the metal, so its binding includes that, and its first barriers aren't those of the whole molecule. Whether a search finds such a form is partly chance, and can make similar precursors' binding differ by over 2 eV. The precursor's carbon has no sink in the model's main runs, so any that stays shuts the face, and limits the growth by assumption. A lack of deposition by the precursor alone, or a window's upper end, is therefore no sign that it's stable. In the other limit, if its carbon can also become graphite with no barrier, which may be too easy, the precursor alone first goes on depositing at 325 °C in rev-vdW-DF2. Only bare C atoms and chains become graphite, so any other fragments can jam the face, and delay that by over 100 K. IrO2 or IrO3 leaves as fast as its vapour pressure in the model allows at 325 to 650 °C in rev-vdW-DF2; 500 to 650 °C in r²SCAN+rVV10; 350 to 650 °C in optB88-vdW. That rate is an upper bound, and the pressure can be several powers of ten off, so any etching, onset or end of growth there is unsure. At 175 °C in rev-vdW-DF2 the cycles don't settle, but swing, and their mean is given. Such swings need the model's uniform layer, and may not be real. Up to 400 °C the film is etched as IrO3 in only some functionals (400 °C in rev-vdW-DF2; 50 to 400 °C in RPBE), so that may be their error. At 50 °C that gas's vapour pressure is about 1e-21 Pa in rev-vdW-DF2, 1e-30 Pa in r²SCAN+rVV10, 1e-22 Pa in optB88-vdW and 1e2 Pa in RPBE.", "rev-vdW-DF2": 200.0, "r²SCAN+rVV10": 225.0, "optB88-vdW": 250.0, "RPBE": 0.0}, {"member": "Ir(111)", "note": "With shared crowding, 0 K. At 300 °C rev-vdW-DF2 favours solid C after Ir(MeCp)(chd), by 0.67 eV an atom; and IrO2 after O2, by 0.42 eV an atom. The model keeps such atoms on top, for another dose to remove, so a real film may be less pure, or that solid. The precursor's carbon has no sink in the model's main runs, so any that stays shuts the face, and limits the growth by assumption. A lack of deposition by the precursor alone, or a window's upper end, is therefore no sign that it's stable. In the other limit, if its carbon can also become graphite with no barrier, which may be too easy, the precursor alone first goes on depositing at 425 °C in rev-vdW-DF2. Only bare C atoms and chains become graphite, so any other fragments can jam the face, and delay that by over 100 K. IrO2 or IrO3 leaves as fast as its vapour pressure in the model allows at 325 to 650 °C in rev-vdW-DF2; 500 to 650 °C in r²SCAN+rVV10; 325 to 650 °C in optB88-vdW. That rate is an upper bound, and the pressure can be several powers of ten off, so any etching, onset or end of growth there is unsure. Up to 400 °C the film is etched as IrO3 in only some functionals (400 °C in rev-vdW-DF2; 50 to 400 °C in RPBE), so that may be their error. At 50 °C that gas's vapour pressure is about 1e-21 Pa in rev-vdW-DF2, 1e-30 Pa in r²SCAN+rVV10, 1e-22 Pa in optB88-vdW and 1e2 Pa in RPBE.", "rev-vdW-DF2": 150.0, "r²SCAN+rVV10": 175.0, "optB88-vdW": 200.0, "RPBE": 0.0}, {"member": "Ir(211)", "note": "With shared crowding, 0 K. At 350 °C rev-vdW-DF2 favours solid C after Ir(MeCp)(chd), by 0.75 eV an atom; and IrO2 after O2, by 0.38 eV an atom. The model keeps such atoms on top, for another dose to remove, so a real film may be less pure, or that solid. At 50 °C in optB88-vdW the deposit rises in step with the precursor's dose, though the precursor alone deposits almost nothing. That run has only the shared steps, and may crowd the precursor's own O, N or Si differently, so either result may be false. In the model all sites are alike, and each fragment and top has the best place that was found, so on this face every site can act as the step's edge, and the terraces have no paths of their own. As the precursor lands, a ligand already lets go of much of its hold on the metal, so its binding includes that, and its first barriers aren't those of the whole molecule. Whether a search finds such a form is partly chance, and can make similar precursors' binding differ by over 2 eV. The precursor's carbon has no sink in the model's main runs, so any that stays shuts the face, and limits the growth by assumption. A lack of deposition by the precursor alone, or a window's upper end, is therefore no sign that it's stable. In the other limit, if its carbon can also become graphite with no barrier, which may be too easy, the precursor alone first goes on depositing at 75 °C in rev-vdW-DF2. Only bare C atoms and chains become graphite, so any other fragments can jam the face, and delay that by over 100 K. IrO2 or IrO3 leaves as fast as its vapour pressure in the model allows at 325 to 650 °C in rev-vdW-DF2; 500 to 650 °C in r²SCAN+rVV10; 325 to 650 °C in optB88-vdW. That rate is an upper bound, and the pressure can be several powers of ten off, so any etching, onset or end of growth there is unsure. Growth counts as self-limited at 125 to 150 and 325 °C in rev-vdW-DF2; 525 to 600 °C in r²SCAN+rVV10; 150 to 175 °C in optB88-vdW, though it's unlimited at a lower temperature. Only thresholds tell the two apart, so it may still rise in step with the dose. At 275 °C in optB88-vdW the cycles don't settle, but swing, and their mean is given. Such swings need the model's uniform layer, and may not be real. Up to 400 °C the film is etched as IrO3 in only some functionals (100 to 400 °C in RPBE), so that may be their error. At 100 °C that gas's vapour pressure is about 1e-16 Pa in rev-vdW-DF2, 1e-25 Pa in r²SCAN+rVV10, 1e-17 Pa in optB88-vdW and 1e3 Pa in RPBE. In rev-vdW-DF2 at 125 to 475 °C the cycles leave over 1.5 units of adsorbed oxide on each nm². It's crowded by its footprint, a rough rule on which the growth can depend strongly.", "optB88-vdW": 0.0, "RPBE": 0.0}]}]}